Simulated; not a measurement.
{"formula": "Pt3In2Sn", "space_group": "Cmcm", "property": "Bader charges", "method": {"name": "r²SCAN, with Bader's analysis of the density", "program": "our DFT code", "known_error": "In our tests on over 100 crystals, our DFT code's and VASP's mean charges of an element differed by 0.01 e in the median, and by about 0.3 e at most, in perchlorates, where our DFT code's match a calculation with all the electrons."}, "notes": ["A Bader charge is not an oxidation state: in a salt it's usually smaller, and in an alloy it also counts how the atoms share the space.", "Our own script averages the atoms' charges, and gives any maximum of the density on a bond between two like atoms of a non-metal or metalloid to those atoms.", "Electrons between the atoms, as in an electride, count as an atom's unless the density has a maximum there.", "The values leave out spin–orbit coupling."], "structure": {"cell": {"a": 12.384, "b": 7.095, "c": 5.541}, "sites": [["Pt", "4a", 0, 0, 0], ["Pt", "8e", 0.3386, 0, 0], ["In", "8g", 0.1697, 0.1627, 0.25], ["Sn", "4c", 0, 0.6712, 0.25]], "relaxed_in": "r²SCAN", "starting_structure": "a guess, made by putting other elements into another crystal's structure, and relaxing or resizing it with learned potentials"}, "values": {"mean_charges_e": {"Pt": -0.9, "In": 0.88, "Sn": 0.95}, "mean_basin_volumes_Å3": {"Pt": 22.9, "In": 17.6, "Sn": 18.0}}, "ground_state": {"method": "r²SCAN", "program": "our DFT code", "energy_above_hull_meV_per_atom": 0, "magnetic_order": "none"}, "run_times": {"this_property": ["Our DFT code, r²SCAN single point with Bader charges (12 atoms, 360 k-points): 53 s on 4 vCPUs (AMD EPYC)."]}}